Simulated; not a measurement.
{"series": "A free film of a compound in the phase polar orthorhombic (Pca2₁) with (011) faces, 8 layers of cations thick, at its crystal's own lattice, with 3 × (HCl taken up) on each face of the cell", "what_changes": "the compound", "about": "These values are gathered from the members' own records, and the series may have further members that aren't given here. A pair of members is compared in the methods that have both. The methods disagree on it if two put it in opposite orders, each by more than any stated margin, and it's otherwise too close to tell if one is within that margin. Signs are counted likewise. A percentage is null where the mean size is within the margin. Agreement between methods doesn't show that they're right.", "quantities": [{"quantity": "the film's energy over the compound's usual crystal, against free HCl at 0 K, in meV per cation", "methods_and_checks": ["Single points, in VASP unless another code is named, on r²SCAN+rVV10 structures that the learned potential PET-MAD searched, at 0 K with static nuclei. One-shot HSE06 is HSE06's energy and levels on r²SCAN+rVV10's orbitals, without self-consistency. It hasn't been checked against measurements. A search with twice the effort, from another seed, found a lower form, by over 0.02 J/m², in 3 of 34 films with an ending or moved ions that keep their phase. The largest gain was 0.09 J/m², or 8% of their mean surface energy. The records give the forms so found, but a film with no such start may have missed as much."], "members": [{"member": "HfO2", "note": "A film that we count as having left this phase is 0.04 J/m² lower in r²SCAN+rVV10. Its faces have over 11 μC/cm² of uncancelled charge. The bare film that its change counts from is only metastable, 0.36 J/m² over one that has left the phase, in r²SCAN+rVV10. Some of its molecules are on no cation, and its levels depend on how those are turned, so they aren't compared.", "r²SCAN+rVV10": 53.6, "r²SCAN": 68.1, "PBEsol": 37.2, "LDA": -44.0, "one-shot HSE06": 87.7}, {"member": "ZrO2", "note": "A film that we count as having left this phase is 0.09 J/m² lower in r²SCAN+rVV10. Its faces have over 11 μC/cm² of uncancelled charge. The bare film that its change counts from is only metastable, 0.37 J/m² over one that has left the phase, in r²SCAN+rVV10. Some of its molecules are on no cation, and its levels depend on how those are turned, so they aren't compared.", "r²SCAN+rVV10": -6.1, "r²SCAN": 9.7, "PBEsol": -7.3, "LDA": -88.0, "one-shot HSE06": 40.5}, {"member": "Hf0.5Zr0.5O2", "note": "A film that we count as having left this phase is 0.05 J/m² lower in r²SCAN+rVV10. Its faces have over 11 μC/cm² of uncancelled charge. The bare film that its change counts from is only metastable, 0.35 J/m² over one that has left the phase, in r²SCAN+rVV10. Some of its molecules are on no cation, and its levels depend on how those are turned, so they aren't compared.", "r²SCAN+rVV10": 20.2, "r²SCAN": 35.4, "PBEsol": 12.2, "LDA": -69.0, "one-shot HSE06": 61.3}], "agreement": {"margin": 3.0, "all methods": {"on_each_member's_sign": {"agree": 0, "disagree": 3}, "on_each_pair's_order": {"agree": 3, "disagree": 0}}, "r²SCAN against r²SCAN+rVV10": {"on_each_member's_sign": {"agree": 2, "disagree": 1}, "on_each_pair's_order": {"agree": 3, "disagree": 0}, "mean_difference": 15.2, "mean_absolute_difference_as_percent_of_the_mean_size": 56.9, "mean_absolute_difference_in_changes_between_members_as_percent_of_their_mean_size": 2.2}, "PBEsol against r²SCAN+rVV10": {"on_each_member's_sign": {"agree": 3, "disagree": 0}, "on_each_pair's_order": {"agree": 3, "disagree": 0}, "mean_difference": -8.53, "mean_absolute_difference_as_percent_of_the_mean_size": 32.0, "mean_absolute_difference_in_changes_between_members_as_percent_of_their_mean_size": 25.5}, "LDA against r²SCAN+rVV10": {"on_each_member's_sign": {"agree": 1, "disagree": 2}, "on_each_pair's_order": {"agree": 3, "disagree": 0}, "mean_difference": -89.6, "mean_absolute_difference_as_percent_of_the_mean_size": 336.3, "mean_absolute_difference_in_changes_between_members_as_percent_of_their_mean_size": 26.3}, "one-shot HSE06 against r²SCAN+rVV10": {"on_each_member's_sign": {"agree": 2, "disagree": 1}, "on_each_pair's_order": {"agree": 3, "disagree": 0}, "mean_difference": 40.6, "mean_absolute_difference_as_percent_of_the_mean_size": 152.4, "mean_absolute_difference_in_changes_between_members_as_percent_of_their_mean_size": 20.9}}}, {"quantity": "the energy of the change from the bare film, against free HCl at 0 K, in eV for each (HCl taken up)", "methods_and_checks": ["Single points, in VASP unless another code is named, on r²SCAN+rVV10 structures that the learned potential PET-MAD searched, at 0 K with static nuclei. One-shot HSE06 is HSE06's energy and levels on r²SCAN+rVV10's orbitals, without self-consistency. It hasn't been checked against measurements. A search with twice the effort, from another seed, found a lower form, by over 0.02 J/m², in 3 of 34 films with an ending or moved ions that keep their phase. The largest gain was 0.09 J/m², or 8% of their mean surface energy. The records give the forms so found, but a film with no such start may have missed as much."], "members": [{"member": "HfO2", "note": "A film that we count as having left this phase is 0.04 J/m² lower in r²SCAN+rVV10. Its faces have over 11 μC/cm² of uncancelled charge. The bare film that its change counts from is only metastable, 0.36 J/m² over one that has left the phase, in r²SCAN+rVV10. Some of its molecules are on no cation, and its levels depend on how those are turned, so they aren't compared.", "r²SCAN+rVV10": -1.642, "r²SCAN": -1.442, "PBEsol": -1.415, "LDA": -1.776, "one-shot HSE06": -1.295}, {"member": "ZrO2", "note": "A film that we count as having left this phase is 0.09 J/m² lower in r²SCAN+rVV10. Its faces have over 11 μC/cm² of uncancelled charge. The bare film that its change counts from is only metastable, 0.37 J/m² over one that has left the phase, in r²SCAN+rVV10. Some of its molecules are on no cation, and its levels depend on how those are turned, so they aren't compared.", "r²SCAN+rVV10": -1.634, "r²SCAN": -1.438, "PBEsol": -1.397, "LDA": -1.76, "one-shot HSE06": -1.292}, {"member": "Hf0.5Zr0.5O2", "note": "A film that we count as having left this phase is 0.05 J/m² lower in r²SCAN+rVV10. Its faces have over 11 μC/cm² of uncancelled charge. The bare film that its change counts from is only metastable, 0.35 J/m² over one that has left the phase, in r²SCAN+rVV10. Some of its molecules are on no cation, and its levels depend on how those are turned, so they aren't compared.", "r²SCAN+rVV10": -1.636, "r²SCAN": -1.437, "PBEsol": -1.403, "LDA": -1.764, "one-shot HSE06": -1.288}], "agreement": {"margin": 0.03, "all methods": {"on_each_member's_sign": {"agree": 3, "disagree": 0}, "on_each_pair's_order": {"agree": 0, "disagree": 0, "too_close_to_tell": 3}}, "r²SCAN against r²SCAN+rVV10": {"on_each_member's_sign": {"agree": 3, "disagree": 0}, "on_each_pair's_order": {"agree": 0, "disagree": 0, "too_close_to_tell": 3}, "mean_difference": 0.198, "mean_absolute_difference_as_percent_of_the_mean_size": 12.1, "mean_absolute_difference_in_changes_between_members_as_percent_of_their_mean_size": null}, "PBEsol against r²SCAN+rVV10": {"on_each_member's_sign": {"agree": 3, "disagree": 0}, "on_each_pair's_order": {"agree": 0, "disagree": 0, "too_close_to_tell": 3}, "mean_difference": 0.232, "mean_absolute_difference_as_percent_of_the_mean_size": 14.2, "mean_absolute_difference_in_changes_between_members_as_percent_of_their_mean_size": null}, "LDA against r²SCAN+rVV10": {"on_each_member's_sign": {"agree": 3, "disagree": 0}, "on_each_pair's_order": {"agree": 0, "disagree": 0, "too_close_to_tell": 3}, "mean_difference": -0.129, "mean_absolute_difference_as_percent_of_the_mean_size": 7.9, "mean_absolute_difference_in_changes_between_members_as_percent_of_their_mean_size": null}, "one-shot HSE06 against r²SCAN+rVV10": {"on_each_member's_sign": {"agree": 3, "disagree": 0}, "on_each_pair's_order": {"agree": 0, "disagree": 0, "too_close_to_tell": 3}, "mean_difference": 0.346, "mean_absolute_difference_as_percent_of_the_mean_size": 21.1, "mean_absolute_difference_in_changes_between_members_as_percent_of_their_mean_size": null}}}, {"quantity": "the polar shift in the film's middle, as a percentage of the crystal's", "methods_and_checks": ["Single points, in VASP unless another code is named, on r²SCAN+rVV10 structures that the learned potential PET-MAD searched, at 0 K with static nuclei. One-shot HSE06 is HSE06's energy and levels on r²SCAN+rVV10's orbitals, without self-consistency. It hasn't been checked against measurements. A search with twice the effort, from another seed, found a lower form, by over 0.02 J/m², in 3 of 34 films with an ending or moved ions that keep their phase. The largest gain was 0.09 J/m², or 8% of their mean surface energy. The records give the forms so found, but a film with no such start may have missed as much. With hydrogen on the faces, the levels depend on which of several nearly tied arrangements is lowest. In 33 of our first 94 watered films with several forms, those within 0.1 eV of each other differed by over 0.5 eV in the vacuum's step, and by up to 1.9 eV, or 30% of an ionisation energy."], "members": [{"member": "HfO2", "note": "A film that we count as having left this phase is 0.04 J/m² lower in r²SCAN+rVV10. Its faces have over 11 μC/cm² of uncancelled charge. The bare film that its change counts from is only metastable, 0.36 J/m² over one that has left the phase, in r²SCAN+rVV10. Some of its molecules are on no cation, and its levels depend on how those are turned, so they aren't compared.", "r²SCAN+rVV10": 59.0}, {"member": "ZrO2", "note": "A film that we count as having left this phase is 0.09 J/m² lower in r²SCAN+rVV10. Its faces have over 11 μC/cm² of uncancelled charge. The bare film that its change counts from is only metastable, 0.37 J/m² over one that has left the phase, in r²SCAN+rVV10. Some of its molecules are on no cation, and its levels depend on how those are turned, so they aren't compared.", "r²SCAN+rVV10": 49.0}, {"member": "Hf0.5Zr0.5O2", "note": "A film that we count as having left this phase is 0.05 J/m² lower in r²SCAN+rVV10. Its faces have over 11 μC/cm² of uncancelled charge. The bare film that its change counts from is only metastable, 0.35 J/m² over one that has left the phase, in r²SCAN+rVV10. Some of its molecules are on no cation, and its levels depend on how those are turned, so they aren't compared.", "r²SCAN+rVV10": 56.0}]}]}